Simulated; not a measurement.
{"material": "P6₃mc CdSe(10-10) on C2/c SrSiO₃(10-1)", "family": "junctions of semiconductors and insulators", "design": {"substrate": "SrSiO3", "film": "CdSe", "fit": 1}, "method": "One abrupt interface between two stoichiometric slabs in vacuum, at 0 K, with the film strained to the substrate. Indices are on the axes of each space group's standard setting. Each crystal was relaxed beforehand in r²SCAN+rVV10 in VASP. The learned potential PET-MAD ranked its faces and endings, and with D3 chose the arrangement, and but for magnetic metals and some other magnets set the film's thinning and inner displacements and each slab's far face, which DFT holds as they are. r²SCAN+rVV10 in our DFT code (PAW, 480 eV, dipole correction) relaxed up to 6 Å on each side of the interface, and the same atoms of each slab alone, for up to three pairs of endings. The values are those of the pair with the highest work of separation less the cost of its two cuts, which is the potential's less what the bare slabs gain in DFT. Band edges are those of the unstrained bulk crystals in HSE06, plus any spin–orbit shift from r²SCAN in VASP, lined up by the atoms' potentials in each slab's middle, and followed to the interface along any field there.", "check_against_measurements": {"summary": "The valence offsets were compared with published measurements on 103 pairs, whatever face was measured, and the conduction offsets on 40, many of them derived from measured gaps. They were 0.91 and 0.93 eV off (root mean square). Half of the valence offsets were within 0.38 eV, but 19 missed by over 1 eV, and the worst by 3.9 eV. Sorted afterwards, those with a face that is said to be made neutral by a partly filled plane, or with a warning of a field, did no better than predicting no change, and those with a gap of over 6 eV were about 1.2 eV off. The work and the dipole are unchecked. About a fifth of the library was added after this comparison: most of its magnets, ordered alloys and semimetals, every crystal of over 24 atoms, and those with Pr, Nd or a noble gas.", "properties": {"valence offset": {"bar": "missed, with a mean error in a change of 0.92 eV, against a bar of 0.35 and 1.76 for predicting no change", "least_change_taken_as_resolved": "0.95 eV"}, "conduction offset": {"bar": "missed, with a mean error in a change of 0.70 eV, against a bar of 0.35 and 1.42 for predicting no change", "least_change_taken_as_resolved": "0.95 eV"}}}, "warnings": ["Only those faces of SrSiO₃ that have small cells were tried, so it may have one of lower energy.", "Nothing tests how far the two crystals would react in time, or whether this interface could be grown. Other faces, endings or oxygen contents can give very different values."], "substrate": {"formula": "SrSiO3", "space_group": "C2/c", "lattice_lengths_A": [12.29, 7.119, 10.878], "face": "(10-1)", "cells_in_the_ending": 1, "outer_planes_before_relaxing": "O₂, Sr₂ at 1.0 Å, Si₂O₂ at 1.5 Å, O₄ at 1.7 Å", "on_the_relaxed_bare_face": "each element's outermost atom lies at a depth of 0.0 Å for O, 1.0 Å for Sr and 1.2 Å for Si", "hse06_gap_eV": 6.46, "r2scan_rvv10_gap_without_spin_orbit_coupling_eV": 5.24, "spin_orbit_coupling_included": true, "bare_ionisation_energy_eV": 8.01, "bare_electron_affinity_eV": 1.55}, "film": {"formula": "CdSe", "space_group": "P6_3mc", "lattice_lengths_A": [4.328, 4.328, 7.049], "face": "(10-10)", "cells_in_the_ending": 1, "outer_planes_before_relaxing": "CdSe, CdSe at 1.2 Å", "on_the_relaxed_bare_face": "each element's outermost atom lies at a depth of 0.0 Å for Se and 0.8 Å for Cd", "note": "The lattice lengths are the unstrained crystal's, and the bare levels the strained film's.", "hse06_gap_eV": 1.46, "r2scan_rvv10_gap_without_spin_orbit_coupling_eV": 1.08, "spin_orbit_coupling_included": true, "bare_ionisation_energy_eV": 6.22, "bare_electron_affinity_eV": 4.76}, "fit": "3 cells of CdSe(10-10) on 1 of SrSiO₃(10-1), with [0001] along [010], in 93.2 Å² and 192 atoms; the film is strained by +1.0% and +0.8% in the plane and −0.9% along its normal", "values": {"valence_offset_eV": 2.23, "conduction_offset_eV": -2.77, "work_of_separation_J_per_m2": 0.52, "shortest_distance_across_A": 2.18, "interface_dipole_eV": 0.44, "alignment": "straddling (type I), with the lower conduction edge in CdSe and the higher valence edge in CdSe"}, "standard_errors": {}, "definitions": {"valence_offset_eV": "The film's valence edge less the substrate's.", "conduction_offset_eV": "The film's conduction edge less the substrate's.", "work_of_separation_J_per_m2": "The energy to part the interface into two relaxed slabs, with the film still strained.", "shortest_distance_across_A": "The shortest distance between an atom of the substrate and one of the film.", "interface_dipole_eV": "How far joining raises the film's levels against the substrate's, from where a common vacuum level puts them."}, "search": ["the learned potential PET-MAD, with D3's dispersion, relaxed 32 placings, and has a work of separation of 0.56 J/m² for this one", "SrSiO₃ ends, before relaxing and in one cell of its face, in O₂, Sr₂ at 1.0 Å, Si₂O₂ at 1.5 Å, O₄ at 1.7 Å", "CdSe ends, before relaxing and in one cell of its face, in CdSe, CdSe at 1.2 Å"], "other_endings": [], "bonding": "shortest distance across 2.18 Å (Cd–O, the film's atom first); contacts within 1.17 times their covalent radii and 0.7 Å of both atoms' shortest: Cd–O 2.1 per nm² at 2.18–2.27 Å, Se–Sr 2.1 per nm² at 3.31–3.58 Å, Cd–Sr 1.1 per nm² at 3.96 Å", "structure": {"cell_A": [[7.119, 0.0, 0.0], [0.0, 13.089, 0.0], [0.0, 0.0, 53.76]], "symbols": "O O Sr Sr Si Si O O O O O O Sr Sr Si Si O O O O O O O O Si Si Sr Sr O O O O Sr Sr Si Si O O O O O O Sr Sr Si Si O O O O O O O O Si Si Sr Sr O O O O Sr Sr Si Si O O O O O O Sr Sr Si Si O O O O O O O O Si Si Sr Sr O O O O Sr Sr Si Si O O O O O O Sr Sr Si Si O O O O O O O O Si Si Sr Sr O O Cd Se Cd Se Cd Se Cd Se Cd Se Cd Se Cd Se Cd Se Cd Se Cd Se Cd Se Cd Se Cd Se Cd Se Cd Se Cd Se Cd Se Cd Se Cd Se Cd Se Cd Se Cd Se Cd Se Cd Se Cd Se Cd Se Cd Se Cd Se Cd Se Cd Se Cd Se Cd Se Cd Se Cd Se Cd Se Cd Se", "substrate_atoms": 120, "positions_from_the_learned_potential_A": [[2.65, 4.01, 6.56], [0.9, 10.55, 6.56], [1.97, 8.63, 7.55], [1.6, 2.08, 7.55], [3.2, 4.84, 7.77], [0.36, 11.38, 7.77], [5.82, 11.33, 8.0], [4.86, 4.78, 8.0], [6.6, 2.72, 8.24], [4.08, 9.27, 8.23], [2.85, 6.38, 8.11], [0.72, 12.92, 8.1], [5.45, 0.61, 9.12], [5.22, 7.15, 9.12], [4.81, 10.46, 8.98], [5.87, 3.92, 8.98], [0.96, 10.53, 9.13], [2.6, 3.99, 9.13], [0.64, 8.01, 9.73], [2.92, 1.47, 9.73], [4.05, 11.57, 9.85], [6.63, 5.03, 9.85], [4.9, 3.1, 10.09], [5.78, 9.64, 10.09], [0.3, 9.5, 10.24], [3.26, 2.95, 10.24], [1.66, 5.89, 10.55], [1.9, 12.43, 10.55], [6.48, 0.15, 11.21], [4.2, 6.7, 11.21], [0.67, 10.09, 11.67], [2.89, 3.55, 11.67], [5.4, 4.48, 12.26], [5.28, 11.02, 12.26], [6.82, 0.88, 12.58], [3.86, 7.42, 12.58], [2.21, 7.3, 12.77], [1.35, 0.75, 12.77], [3.1, 11.91, 12.92], [0.46, 5.36, 12.92], [6.44, 2.38, 12.96], [4.24, 8.92, 12.96], [1.78, 9.74, 13.8], [1.78, 3.2, 13.8], [1.19, 6.47, 13.8], [2.37, 13.02, 13.8], [4.5, 6.47, 13.8], [6.18, 13.02, 13.8], [4.24, 4.02, 14.64], [6.44, 10.56, 14.64], [0.46, 7.58, 14.68], [3.1, 1.03, 14.68], [1.35, 12.19, 14.84], [2.21, 5.64, 14.84], [3.86, 5.52, 15.02], [6.82, 12.07, 15.02], [5.28, 1.92, 15.35], [5.4, 8.46, 15.35], [2.9, 9.34, 15.96], [0.66, 2.79, 15.96], [4.22, 6.25, 16.39], [6.46, 12.8, 16.39], [1.84, 0.58, 17.01], [1.72, 7.13, 17.01], [3.26, 10.07, 17.33], [0.3, 3.52, 17.33], [5.77, 3.4, 17.52], [4.91, 9.95, 17.52], [6.66, 8.01, 17.67], [4.02, 1.47, 17.67], [2.88, 11.57, 17.71], [0.68, 5.03, 17.71], [5.34, 5.85, 18.55], [5.34, 12.39, 18.55], [4.75, 2.57, 18.55], [5.93, 9.12, 18.55], [0.94, 2.57, 18.55], [2.62, 9.12, 18.55], [0.68, 0.12, 19.39], [2.88, 6.67, 19.39], [4.02, 3.68, 19.43], [6.66, 10.23, 19.43], [4.91, 8.29, 19.59], [5.77, 1.75, 19.59], [0.3, 1.62, 19.77], [3.26, 8.17, 19.77], [1.72, 11.12, 20.09], [1.83, 4.58, 20.11], [6.47, 5.51, 20.68], [4.3, 12.06, 20.72], [0.65, 2.35, 21.14], [2.92, 8.88, 21.16], [5.45, 9.73, 21.77], [5.19, 3.15, 21.8], [6.81, 6.13, 22.11], [3.9, 12.67, 22.14], [2.25, 12.49, 22.24], [1.33, 5.98, 22.29], [3.03, 4.03, 22.55], [0.49, 10.58, 22.42], [6.47, 7.61, 22.61], [4.2, 1.06, 22.67], [1.65, 1.91, 23.26], [1.86, 8.42, 23.29], [1.23, 11.7, 23.29], [2.29, 5.16, 23.41], [4.55, 11.62, 23.26], [6.12, 5.11, 23.23], [4.25, 9.23, 24.26], [6.39, 2.66, 24.07], [0.47, 12.89, 23.99], [3.06, 6.33, 24.14], [1.23, 4.35, 24.39], [2.22, 10.82, 24.29], [3.86, 10.76, 24.52], [6.7, 4.17, 24.51], [5.19, 7.04, 24.82], [5.64, 0.48, 24.99], [4.29, 11.6, 25.79], [6.0, 4.86, 25.75], [6.46, 11.61, 46.4], [4.07, 11.61, 47.2], [3.41, 9.43, 45.89], [0.67, 9.43, 45.81], [6.94, 0.7, 43.29], [4.28, 0.71, 43.34], [3.41, 11.61, 42.11], [0.75, 11.61, 42.12], [6.97, 11.61, 39.63], [4.31, 11.61, 39.62], [3.41, 9.43, 38.39], [0.75, 9.43, 38.4], [6.97, 0.7, 35.91], [4.31, 0.71, 35.9], [3.41, 11.61, 34.68], [0.75, 11.61, 34.69], [6.97, 11.61, 32.19], [4.31, 11.61, 32.18], [3.37, 9.43, 31.02], [0.71, 9.43, 30.98], [7.07, 0.61, 28.69], [4.35, 0.71, 28.47], [3.02, 11.62, 27.57], [0.48, 11.63, 27.21], [6.46, 2.88, 46.4], [4.07, 2.89, 47.2], [3.41, 0.7, 45.89], [0.67, 0.7, 45.81], [6.94, 5.06, 43.29], [4.28, 5.07, 43.34], [3.41, 2.89, 42.11], [0.75, 2.88, 42.12], [6.97, 2.88, 39.63], [4.31, 2.89, 39.62], [3.41, 0.71, 38.39], [0.75, 0.7, 38.4], [6.97, 5.07, 35.91], [4.31, 5.07, 35.9], [3.41, 2.89, 34.68], [0.75, 2.88, 34.69], [6.97, 2.88, 32.19], [4.31, 2.89, 32.18], [3.48, 0.7, 30.98], [0.83, 0.7, 31.12], [6.88, 4.98, 27.85], [4.26, 5.17, 28.62], [3.1, 2.96, 28.03], [0.75, 2.6, 27.19], [6.46, 7.25, 46.4], [4.07, 7.25, 47.2], [3.41, 5.07, 45.89], [0.67, 5.07, 45.81], [6.94, 9.43, 43.29], [4.28, 9.43, 43.34], [3.41, 7.25, 42.11], [0.75, 7.25, 42.12], [6.97, 7.25, 39.63], [4.31, 7.25, 39.62], [3.41, 5.07, 38.39], [0.75, 5.07, 38.4], [6.97, 9.43, 35.91], [4.31, 9.43, 35.9], [3.41, 7.25, 34.68], [0.75, 7.25, 34.69], [6.97, 7.25, 32.19], [4.31, 7.25, 32.18], [3.22, 5.08, 31.12], [0.6, 5.07, 30.78], [6.89, 9.49, 28.49], [4.19, 9.4, 28.52], [2.84, 7.24, 27.98], [0.53, 7.44, 26.99]], "relaxed_positions_A": [[2.65, 4.01, 6.56], [0.9, 10.55, 6.56], [1.97, 8.63, 7.55], [1.6, 2.08, 7.55], [3.2, 4.84, 7.77], [0.36, 11.38, 7.77], [5.82, 11.33, 8.0], [4.86, 4.78, 8.0], [6.6, 2.72, 8.24], [4.08, 9.27, 8.23], [2.85, 6.38, 8.11], [0.72, 12.92, 8.1], [5.45, 0.61, 9.12], [5.22, 7.15, 9.12], [4.81, 10.46, 8.98], [5.87, 3.92, 8.98], [0.96, 10.53, 9.13], [2.6, 3.99, 9.13], [0.64, 8.01, 9.73], [2.92, 1.47, 9.73], [4.05, 11.57, 9.85], [6.63, 5.03, 9.85], [4.9, 3.1, 10.09], [5.78, 9.64, 10.09], [0.3, 9.5, 10.24], [3.26, 2.95, 10.24], [1.66, 5.89, 10.55], [1.9, 12.43, 10.55], [6.48, 0.15, 11.21], [4.2, 6.7, 11.21], [0.67, 10.09, 11.67], [2.89, 3.55, 11.67], [5.4, 4.48, 12.26], [5.28, 11.02, 12.26], [6.82, 0.88, 12.58], [3.86, 7.42, 12.58], [2.21, 7.3, 12.77], [1.35, 0.75, 12.77], [3.1, 11.91, 12.92], [0.46, 5.36, 12.92], [6.44, 2.38, 12.96], [4.24, 8.92, 12.96], [1.78, 9.74, 13.8], [1.78, 3.2, 13.8], [1.19, 6.47, 13.8], [2.37, 13.02, 13.8], [4.5, 6.47, 13.8], [6.18, 13.02, 13.8], [4.24, 4.02, 14.64], [6.44, 10.56, 14.64], [0.46, 7.58, 14.68], [3.1, 1.03, 14.68], [1.35, 12.19, 14.84], [2.21, 5.64, 14.84], [3.86, 5.52, 15.02], [6.82, 12.07, 15.02], [5.28, 1.92, 15.35], [5.4, 8.46, 15.35], [2.9, 9.34, 15.96], [0.66, 2.79, 15.96], [4.22, 6.25, 16.39], [6.46, 12.8, 16.39], [1.84, 0.58, 17.01], [1.72, 7.13, 17.01], [3.26, 10.07, 17.33], [0.3, 3.52, 17.33], [5.77, 3.4, 17.52], [4.91, 9.95, 17.52], [6.66, 8.01, 17.67], [4.02, 1.47, 17.67], [2.88, 11.57, 17.71], [0.68, 5.03, 17.71], [5.34, 5.85, 18.55], [5.34, 12.39, 18.55], [4.75, 2.57, 18.55], [5.93, 9.12, 18.55], [0.94, 2.57, 18.55], [2.62, 9.12, 18.55], [0.68, 0.12, 19.39], [2.88, 6.67, 19.39], [4.02, 3.68, 19.43], [6.66, 10.23, 19.43], [4.91, 8.29, 19.59], [5.77, 1.75, 19.59], [0.3, 1.62, 19.77], [3.26, 8.17, 19.77], [1.72, 11.12, 20.09], [1.83, 4.58, 20.12], [6.47, 5.51, 20.67], [4.29, 12.06, 20.71], [0.66, 2.35, 21.14], [2.91, 8.89, 21.16], [5.45, 9.74, 21.76], [5.2, 3.16, 21.79], [6.81, 6.13, 22.1], [3.89, 12.67, 22.13], [2.25, 12.5, 22.23], [1.33, 5.99, 22.28], [3.04, 4.03, 22.54], [0.48, 10.58, 22.42], [6.46, 7.62, 22.59], [4.19, 1.06, 22.66], [1.67, 1.91, 23.26], [1.84, 8.44, 23.28], [1.22, 11.7, 23.29], [2.29, 5.17, 23.4], [4.54, 11.63, 23.25], [6.12, 5.12, 23.22], [4.25, 9.24, 24.24], [6.39, 2.67, 24.06], [0.46, 12.9, 23.98], [3.07, 6.34, 24.13], [1.23, 4.36, 24.38], [2.22, 10.84, 24.28], [3.86, 10.77, 24.51], [6.7, 4.18, 24.5], [5.2, 7.05, 24.8], [5.61, 0.5, 24.96], [4.29, 11.61, 25.79], [6.0, 4.86, 25.75], [6.46, 11.61, 46.4], [4.07, 11.61, 47.21], [3.41, 9.43, 45.9], [0.68, 9.42, 45.82], [6.94, 0.7, 43.29], [4.28, 0.7, 43.35], [3.42, 11.61, 42.12], [0.75, 11.61, 42.13], [6.98, 11.6, 39.63], [4.31, 11.61, 39.62], [3.42, 9.43, 38.4], [0.75, 9.42, 38.41], [6.98, 0.7, 35.92], [4.31, 0.7, 35.91], [3.42, 11.61, 34.69], [0.75, 11.61, 34.7], [6.98, 11.6, 32.2], [4.31, 11.61, 32.19], [3.37, 9.43, 31.04], [0.71, 9.42, 30.97], [7.06, 0.59, 28.67], [4.35, 0.72, 28.47], [3.04, 11.62, 27.58], [0.49, 11.62, 27.19], [6.46, 2.88, 46.4], [4.07, 2.88, 47.21], [3.41, 0.7, 45.9], [0.68, 0.7, 45.82], [6.94, 5.06, 43.29], [4.28, 5.07, 43.35], [3.42, 2.88, 42.12], [0.75, 2.88, 42.13], [6.98, 2.88, 39.63], [4.31, 2.88, 39.62], [3.42, 0.7, 38.4], [0.75, 0.7, 38.41], [6.98, 5.06, 35.92], [4.31, 5.07, 35.91], [3.42, 2.88, 34.69], [0.75, 2.88, 34.7], [6.98, 2.88, 32.2], [4.31, 2.88, 32.19], [3.47, 0.7, 30.99], [0.82, 0.69, 31.11], [6.89, 4.98, 27.84], [4.28, 5.18, 28.66], [3.11, 2.98, 28.05], [0.77, 2.6, 27.19], [6.46, 7.24, 46.4], [4.07, 7.24, 47.21], [3.41, 5.06, 45.9], [0.68, 5.06, 45.82], [6.94, 9.42, 43.29], [4.28, 9.43, 43.35], [3.42, 7.25, 42.12], [0.75, 7.24, 42.13], [6.98, 7.24, 39.63], [4.31, 7.25, 39.62], [3.42, 5.07, 38.4], [0.75, 5.06, 38.41], [6.98, 9.42, 35.92], [4.31, 9.43, 35.91], [3.42, 7.25, 34.69], [0.75, 7.24, 34.7], [6.98, 7.24, 32.2], [4.31, 7.25, 32.19], [3.21, 5.07, 31.15], [0.61, 5.06, 30.78], [6.89, 9.49, 28.48], [4.2, 9.4, 28.53], [2.86, 7.24, 27.99], [0.55, 7.44, 26.97]], "largest_force_eV_per_A": 0.014}, "run_times": ["structure search with the learned potential PET-MAD and D3 (192 atoms): 642 s on 16 vCPUs (AMD EPYC).", "r²SCAN+rVV10 potentials and edges of a bulk crystal in our DFT code, 2 runs (4 to 30 atoms): 6 to 16 s each on 16 vCPUs (AMD EPYC).", "HSE06 band edges of a bulk crystal in our DFT code (30 atoms): 9 s on 60 vCPUs (AMD EPYC).", "HSE06 band edges of a bulk crystal in our DFT code (4 atoms): 26 s on 16 vCPUs (Intel Xeon).", "r²SCAN+rVV10 relaxation of a slab in our DFT code, 3 runs (72 to 192 atoms): 47 to 444 s each on 16 vCPUs (AMD EPYC, Intel Xeon).", "r²SCAN+rVV10 single point of a slab in our DFT code, 3 runs (72 to 192 atoms): 72 to 412 s each on 16 vCPUs (AMD EPYC)."]}